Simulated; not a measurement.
{"formula": "SrYPt2P2", "space_group": "P-3m1", "property": "Bader charges", "method": {"name": "r²SCAN, with Bader's analysis of the density", "program": "our DFT code", "known_error": "In our tests on over 100 crystals, our DFT code's and VASP's mean charges of an element differed by 0.01 e in the median, and by about 0.3 e at most, in perchlorates, where our DFT code's match a calculation with all the electrons."}, "notes": ["A Bader charge is not an oxidation state: in a salt it's usually smaller, and in an alloy it also counts how the atoms share the space.", "Our own script averages the atoms' charges, and gives any maximum of the density on a bond between two like atoms of a non-metal or metalloid to those atoms.", "Electrons between the atoms, as in an electride, count as an atom's unless the density has a maximum there.", "The values leave out spin–orbit coupling."], "values": {"mean_charges_e": {"Sr": 1.45, "Y": 1.9, "Pt": -1.0, "P": -0.68}, "mean_basin_volumes_Å3": {"Sr": 18.1, "Y": 14.3, "Pt": 24.6, "P": 20.6}}, "structure": {"cell": {"a": 4.115, "c": 8.379}, "sites": [["Sr", "1a", 0, 0, 0], ["Y", "1b", 0, 0, 0.5], ["Pt", "2d", "1/3", "2/3", 0.2725], ["P", "2d", "1/3", "2/3", 0.7359]], "relaxed_in": "r²SCAN", "starting_structure": "a guess, made by putting other elements into a structure that a learned potential had relaxed, and scaling its cell"}, "ground_state": {"method": "r²SCAN", "program": "our DFT code", "energy_above_hull_meV_per_atom": 0, "magnetic_order": "none"}, "run_times": {"this_property": ["Our DFT code, r²SCAN single point with Bader charges (6 atoms, 882 k-points): 10 s on 4 vCPUs (AMD EPYC)."]}}